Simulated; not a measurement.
{"material": "amorphous Al₄₈Si₃₉Y₁₃ oxide", "family": "silicate, aluminate and oxynitride glasses", "design": {"Al": 48, "Mg": 0, "Sr": 0, "La": 0, "Y": 13, "Sc": 0, "Ta": 0, "Ti": 0, "nitrogen": 0}, "nominal_atomic_percent": {"Al": 17.81, "Si": 14.47, "Y": 4.82, "O": 62.89}, "method": "One small cell of this glass, which a learned potential quenched from the melt. r²SCAN in the DFT code relaxed the atoms without spin, in a cell whose volume the potential had set, and HSE06 was run on the result. A gap lies between a cell's highest filled and lowest empty levels at Γ, so tail and defect states count. The formation energy is from the elements' crystals and O₂ and N₂ molecules, with no correction. The quench is many orders of magnitude faster than any real melt's, and the glass has no hydrogen or pores, so a deposited film may be denser or lighter. This composition may crystallise or unmix when it is really melted.", "check_against_measurements": "None of these values has been checked against measurements.", "atoms_in_the_cell": {"Al": 14, "O": 49, "Si": 11, "Y": 4}, "shows_crystalline_order": false, "formation_energy_ev_per_atom": -3.139, "r2scan_gap_ev": 4.135, "hse06_gap_ev": 5.183, "relaxation": {"converged": true, "steps": 8, "energy_change_ev": -0.096, "largest_force_left_ev_per_angstrom": 0.021}, "structure_from_the_learned_potential": {"cubic_cell_side_angstrom": 10.067, "positions_angstrom": {"Al": [[4.801, 5.672, 6.116], [2.52, 8.712, 8.325], [3.348, 1.182, 3.356], [10.029, 2.046, 4.581], [5.542, 9.506, 1.668], [7.539, 1.679, 2.676], [5.186, 3.835, 3.616], [1.796, 5.598, 7.203], [2.485, 6.045, 9.71], [3.296, 0.686, 0.275], [0.542, 0.414, 2.233], [0.29, 0.585, 9.526], [0.913, 9.799, 6.542], [7.477, 4.0, 4.961]], "O": [[4.186, 0.285, 4.65], [2.682, 9.476, 6.648], [9.332, 10.011, 0.839], [7.444, 1.727, 0.892], [3.093, 5.325, 6.126], [0.916, 8.82, 2.586], [0.706, 3.594, 4.488], [8.219, 6.4, 1.486], [8.324, 7.812, 3.85], [0.299, 6.291, 3.005], [7.93, 4.489, 6.885], [6.59, 0.179, 2.895], [6.402, 1.832, 7.992], [5.544, 6.396, 7.659], [4.024, 1.722, 6.912], [1.342, 3.732, 1.184], [7.79, 9.441, 5.881], [0.141, 5.789, 6.867], [0.24, 8.465, 5.683], [1.601, 4.677, 8.863], [1.618, 1.147, 3.498], [2.734, 6.91, 3.246], [4.074, 0.445, 1.861], [9.25, 1.34, 3.075], [8.33, 2.508, 5.245], [6.618, 9.318, 0.226], [9.211, 4.474, 9.947], [4.925, 7.003, 4.84], [5.713, 4.399, 5.246], [3.65, 9.29, 9.452], [8.134, 5.265, 3.984], [4.887, 3.989, 8.071], [0.926, 9.532, 8.331], [4.092, 1.977, 9.519], [6.704, 3.073, 3.315], [5.149, 8.003, 2.529], [3.76, 2.874, 3.424], [0.237, 1.239, 6.171], [0.174, 2.338, 9.062], [8.024, 7.12, 6.386], [1.663, 6.887, 0.868], [8.353, 6.568, 8.754], [8.421, 0.267, 8.706], [2.31, 7.003, 8.21], [6.621, 5.092, 9.848], [5.262, 9.345, 6.716], [1.583, 0.766, 0.694], [4.148, 5.767, 9.916], [4.628, 5.289, 2.81]], "Si": [[4.901, 2.346, 8.184], [8.724, 6.382, 3.057], [1.402, 7.362, 2.366], [7.864, 0.356, 0.198], [4.372, 6.79, 3.295], [5.305, 5.319, 8.914], [8.112, 5.626, 0.052], [0.605, 3.735, 9.837], [8.768, 8.239, 5.395], [4.043, 0.251, 6.279], [8.677, 5.862, 7.228]], "Y": [[6.068, 8.981, 4.57], [8.451, 2.185, 7.36], [1.994, 4.329, 3.177], [6.839, 8.585, 7.962]]}}, "structure_relaxed_by_dft": {"cubic_cell_side_angstrom": 10.067, "positions_angstrom": {"Al": [[4.8, 5.668, 6.12], [2.51, 8.701, 8.339], [3.32, 1.169, 3.366], [10.001, 2.05, 4.578], [5.514, 9.487, 1.646], [7.517, 1.69, 2.632], [5.157, 3.824, 3.611], [1.828, 5.57, 7.225], [2.523, 6.026, 9.738], [3.276, 0.697, 0.291], [0.511, 0.425, 2.232], [0.289, 0.58, 9.523], [0.918, 9.819, 6.528], [7.457, 3.992, 4.936]], "O": [[4.189, 0.299, 4.671], [2.693, 9.463, 6.654], [9.308, 10.041, 0.814], [7.413, 1.737, 0.855], [3.101, 5.301, 6.123], [0.834, 8.808, 2.554], [0.679, 3.596, 4.488], [8.251, 6.389, 1.474], [8.348, 7.806, 3.831], [0.322, 6.267, 3.017], [7.93, 4.508, 6.882], [6.575, 0.175, 2.858], [6.402, 1.828, 8.009], [5.549, 6.384, 7.66], [4.014, 1.702, 6.961], [1.323, 3.693, 1.197], [7.797, 9.437, 5.829], [0.172, 5.75, 6.882], [0.259, 8.484, 5.64], [1.659, 4.651, 8.879], [1.592, 1.121, 3.511], [2.725, 7.026, 3.308], [4.047, 0.42, 1.871], [9.218, 1.353, 3.072], [8.305, 2.508, 5.266], [6.599, 9.329, 0.194], [9.247, 4.487, 9.912], [4.936, 7.018, 4.856], [5.709, 4.41, 5.229], [3.613, 9.299, 9.474], [8.144, 5.252, 3.958], [4.9, 3.983, 8.076], [0.918, 9.53, 8.316], [4.108, 1.986, 9.565], [6.694, 3.08, 3.31], [5.152, 7.99, 2.537], [3.732, 2.857, 3.451], [0.218, 1.247, 6.167], [0.181, 2.333, 9.049], [8.086, 7.128, 6.375], [1.711, 6.844, 0.914], [8.386, 6.596, 8.749], [8.399, 0.26, 8.677], [2.34, 6.983, 8.235], [6.66, 5.082, 9.833], [5.284, 9.352, 6.71], [1.562, 0.777, 0.697], [4.191, 5.757, 9.934], [4.518, 5.288, 2.869]], "Si": [[4.903, 2.345, 8.217], [8.751, 6.369, 3.047], [1.4, 7.371, 2.393], [7.844, 0.368, 0.171], [4.343, 6.81, 3.328], [5.33, 5.306, 8.915], [8.147, 5.637, 0.031], [0.634, 3.716, 9.836], [8.795, 8.243, 5.361], [4.049, 0.248, 6.297], [8.71, 5.866, 7.233]], "Y": [[6.053, 8.998, 4.541], [8.439, 2.246, 7.378], [1.979, 4.322, 3.187], [6.906, 8.632, 7.913]]}}, "run_times": ["a learned potential's quench at 7 K/ps in LAMMPS, 4 melts to a run, 4 runs (399 to 401 atoms): 3,951 to 4,073 s each on 4 vCPUs (AMD EPYC).", "a learned potential's quench of 6 small cells in LAMMPS (81 atoms): 177 s on 4 vCPUs (AMD EPYC).", "r²SCAN relaxation, 6 runs (78 to 81 atoms): 36 to 70 s each on 16 vCPUs (Intel Xeon).", "r²SCAN single point, 6 runs (78 to 81 atoms): 6 to 13 s each on 16 vCPUs (Intel Xeon).", "HSE06 single point, 6 runs (78 to 81 atoms): 20 to 44 s each on 16 vCPUs (Intel Xeon)."]}